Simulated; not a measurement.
{"material": "P4/mcc NbTe₄(110) on F-43m BAs(110)", "family": "metals on semiconductors and insulators", "design": {"substrate": "BAs", "film": "NbTe4", "fit": 1}, "method": "One abrupt interface between two stoichiometric slabs in vacuum, at 0 K, with the film strained to the substrate. Indices are on the axes of each space group's standard setting. Each crystal was relaxed beforehand in r²SCAN+rVV10 in VASP. The learned potential PET-MAD ranked its faces and endings, and with D3 chose the arrangement, and but for magnetic metals and some other magnets set the film's thinning and inner displacements and each slab's far face, which DFT holds as they are. r²SCAN+rVV10 in our DFT code (PAW, 480 eV, dipole correction) relaxed up to 6 Å on each side of the interface, and the same atoms of each slab alone, for up to three pairs of endings. The values are those of the pair with the highest work of separation less the cost of its two cuts, which is the potential's less what the bare slabs gain in DFT. Band edges are those of the unstrained bulk crystals in HSE06, plus any spin–orbit shift from r²SCAN in VASP, lined up by the atoms' potentials in each slab's middle, and followed to the interface along any field there.", "check_against_measurements": {"summary": "The barriers were compared with published measurements on 249 pairs, whatever face was measured and with a pair's two barriers related by its measured gap, and were 0.45 eV off for electrons and 0.53 for holes (root mean square), with the largest misses on wide gaps. Their differences between two substrates under one metal beat predicting none, though for electrons only narrowly without the gaps of over 5 eV, but those between two metals on one substrate didn't: they were 0.44 eV off against 0.38, though 70% of those measured at 0.2 eV or more had the right sign. The works were compared with those of 62 pairs, mostly from liquid drops on ceramics or glass and then raised by 28% (the median by which the solid metals' calculated surface energies exceed their liquids' measured surface tensions), and were 0.76 J/m² too high on average, most of all on nitrides, SiC and diamond, and their differences were worse than predicting none (1.04 against 0.54 J/m²). The dipole is unchecked. Where two metals' barriers were calculated to differ by 0.65 eV or more, the measured difference was typically a third of that, so a ranking of metals is the calculation's, and may not hold in real contacts. The 25 electron barriers that were calculated at 0.6 eV or less, with 1.5 eV or more for holes, were 0.5 eV too low on average. About a fifth of the library was added after this comparison: most of its magnets, ordered alloys and semimetals, every crystal of over 24 atoms, and those with Pr, Nd or a noble gas. Eleven electron barriers with those metals, seven of them Cr's, were then 0.77 eV off, or 0.43 without Cr on BN, which was 2.2 eV too low. Three more were stopped unfinished.", "properties": {"electron barrier": {"bar": "missed, with an error in a change of substrate of 0.63 eV, against a bar of 0.40 and 1.31 for predicting no change", "least_change_taken_as_resolved": "0.65 eV"}, "hole barrier": {"bar": "missed, with an error in a change of substrate of 0.80 eV, against a bar of 0.40 and 1.71 for predicting no change", "least_change_taken_as_resolved": "0.8 eV"}}, "failed": {"a barrier's change between two metals on one substrate": "an error of 0.44 eV, against a bar of 0.40 and 0.38 for predicting no change", "work of separation": "an error in a change of 1.04 J/m², against a bar of 0.45 and 0.54 for predicting no change"}}, "known_limit": "Against measurements of liquid metals on crystals with a gap, this method's works of separation did worse than predicting no change. They are those of ideal, clean faces, and can be many times the measured ones, above all on diamond, SiC and nitrides. Our DFT code often warns that a k-mesh, which is shifted off Γ, lacks the crystal's symmetry. For 107 bulk crystals with that warning, the HSE06 gaps were within 0.1 eV of VASP's. Its effect on the slabs is untested.", "warnings": ["Nothing tests how far the two crystals would react in time, or whether this interface could be grown. Other faces, endings or oxygen contents can give very different values."], "caution": "Some of these results are doubtful; see the notes after them.", "substrate": {"formula": "BAs", "space_group": "F-43m", "lattice_lengths_A": [4.78, 4.78, 4.78], "face": "(110)", "cells_in_the_ending": 1, "outer_planes_before_relaxing": "BAs, BAs at 1.7 Å", "on_the_relaxed_bare_face": "each element's outermost atom lies at a depth of 0.0 Å for As and 0.5 Å for B", "hse06_gap_eV": 1.75, "r2scan_rvv10_gap_without_spin_orbit_coupling_eV": 1.34, "spin_orbit_coupling_included": true, "bare_ionisation_energy_eV": 5.45, "bare_electron_affinity_eV": 3.69}, "film": {"formula": "NbTe4", "space_group": "P4/mcc", "lattice_lengths_A": [6.55, 6.55, 6.895], "face": "(110)", "cells_in_the_ending": 1, "outer_planes_before_relaxing": "Te₂, Te₂ at 1.3 Å, Nb₂ at 2.2 Å", "on_the_relaxed_bare_face": "each element's outermost atom lies at a depth of 0.0 Å for Te and 2.2 Å for Nb", "note": "The lattice lengths are the unstrained crystal's, and the bare levels the strained film's.", "bare_work_function_eV": 3.95}, "fit": "1 cell of NbTe₄(110) on 4 of BAs(110), with [001] along [1-10], in 64.6 Å² and 142 atoms; the film is strained by +3.2% and −1.9% in the plane and −0.8% along its normal", "values": {"electron_barrier_eV": 1.61, "hole_barrier_eV": 0.14, "work_of_separation_J_per_m2": 0.89, "shortest_distance_across_A": 2.27, "interface_dipole_eV": -1.36}, "standard_errors": {"electron_barrier_eV": 0.2, "hole_barrier_eV": 0.2, "interface_dipole_eV": 0.2}, "definitions": {"electron_barrier_eV": "The substrate's conduction edge less the Fermi level.", "hole_barrier_eV": "The Fermi level less the substrate's valence edge.", "work_of_separation_J_per_m2": "The energy to part the interface into two relaxed slabs, with the film still strained.", "shortest_distance_across_A": "The shortest distance between an atom of the substrate and one of the film.", "interface_dipole_eV": "How far joining raises the film's levels against the substrate's, from where a common vacuum level puts them.", "standard_errors": "Rough allowances for tied endings, a field in a slab, charge in r²SCAN's bands or a semimetal's gap on the k-mesh. They aren't statistical, and leave out the method's own error."}, "search": ["the learned potential PET-MAD, with D3's dispersion, relaxed 32 placings, and has a work of separation of 0.90 J/m² for this one", "BAs ends, before relaxing and in one cell of its face, in BAs, BAs at 1.7 Å", "NbTe₄ ends, before relaxing and in one cell of its face, in Te₂, Te₂ at 1.3 Å, Nb₂ at 2.2 Å"], "other_endings": [], "bonding": "shortest distance across 2.27 Å (Te–B, the film's atom first); contacts within 1.17 times their covalent radii and 0.7 Å of both atoms' shortest: Te–B 6.2 per nm² at 2.27–2.34 Å, Nb–As 3.1 per nm² at 2.74 Å", "structure": {"cell_A": [[6.761, 0.0, 0.0], [0.0, 9.561, 0.0], [0.0, 0.0, 50.4]], "symbols": "B As B As B As B As B As B As B As B As B As B As B As B As B As B As B As B As B As B As B As B As B As B As B As B As B As B As B As B As B As B As B As B As B As B As B As B As B As B As B As B As B As B As B As B As B As B As B As B As B As B As B As B As B As B As B As B As Te Te Te Te Nb Nb Te Te Te Te Te Te Te Te Nb Nb Te Te Te Te Te Te Te Te Nb Nb Te Te Te Te", "substrate_atoms": 112, "positions_from_the_learned_potential_A": [[1.69, 2.12, 7.07], [6.76, 1.12, 6.54], [6.76, 4.78, 8.37], [1.69, 3.61, 8.38], [1.69, 2.38, 10.08], [0.0, 1.19, 10.07], [0.0, 0.0, 11.76], [1.69, 3.59, 11.76], [1.69, 2.39, 13.45], [0.0, 1.2, 13.45], [0.0, 0.0, 15.14], [1.69, 3.59, 15.14], [1.69, 2.39, 16.83], [0.0, 1.2, 16.83], [0.0, 4.78, 18.52], [1.69, 3.59, 18.52], [1.69, 2.39, 20.21], [0.0, 1.2, 20.21], [0.0, 0.0, 21.9], [1.69, 3.59, 21.9], [1.69, 2.39, 23.59], [0.0, 1.2, 23.59], [0.0, 0.0, 25.29], [1.69, 3.58, 25.27], [1.68, 2.41, 26.97], [0.0, 1.23, 26.98], [6.76, 9.51, 28.59], [1.69, 3.51, 28.72], [1.69, 6.9, 7.07], [6.76, 5.9, 6.54], [6.76, 9.56, 8.37], [1.69, 8.39, 8.38], [1.69, 7.16, 10.08], [0.0, 5.97, 10.07], [0.0, 4.78, 11.76], [1.69, 8.37, 11.76], [1.69, 7.17, 13.45], [0.0, 5.98, 13.45], [0.0, 4.78, 15.14], [1.69, 8.37, 15.14], [1.69, 7.17, 16.83], [0.0, 5.98, 16.83], [0.0, 9.56, 18.52], [1.69, 8.37, 18.52], [1.69, 7.17, 20.21], [0.0, 5.98, 20.21], [0.0, 4.78, 21.9], [1.69, 8.37, 21.9], [1.69, 7.17, 23.59], [0.0, 5.98, 23.59], [0.0, 4.77, 25.26], [1.69, 8.36, 25.29], [1.69, 7.12, 26.96], [0.0, 5.95, 26.95], [6.76, 4.72, 28.58], [1.7, 8.32, 28.63], [5.07, 2.12, 7.07], [3.38, 1.12, 6.54], [3.38, 4.78, 8.37], [5.07, 3.61, 8.38], [5.07, 2.38, 10.08], [3.38, 1.19, 10.07], [3.38, 0.0, 11.76], [5.07, 3.59, 11.76], [5.07, 2.39, 13.45], [3.38, 1.2, 13.45], [3.38, 0.0, 15.14], [5.07, 3.59, 15.14], [5.07, 2.39, 16.83], [3.38, 1.2, 16.83], [3.38, 4.78, 18.52], [5.07, 3.59, 18.52], [5.07, 2.39, 20.21], [3.38, 1.2, 20.21], [3.38, 0.0, 21.9], [5.07, 3.59, 21.9], [5.07, 2.39, 23.59], [3.38, 1.2, 23.59], [3.38, 0.0, 25.27], [5.08, 3.58, 25.27], [5.08, 2.41, 26.97], [3.38, 1.24, 26.91], [3.38, 9.5, 28.45], [5.07, 3.51, 28.72], [5.07, 6.9, 7.07], [3.38, 5.9, 6.54], [3.38, 9.56, 8.37], [5.07, 8.39, 8.38], [5.07, 7.16, 10.08], [3.38, 5.97, 10.07], [3.38, 4.78, 11.76], [5.07, 8.37, 11.76], [5.07, 7.17, 13.45], [3.38, 5.98, 13.45], [3.38, 4.78, 15.14], [5.07, 8.37, 15.14], [5.07, 7.17, 16.83], [3.38, 5.98, 16.83], [3.38, 9.56, 18.52], [5.07, 8.37, 18.52], [5.07, 7.17, 20.21], [3.38, 5.98, 20.21], [3.38, 4.78, 21.9], [5.07, 8.37, 21.9], [5.07, 7.17, 23.59], [3.38, 5.98, 23.59], [3.38, 4.77, 25.26], [5.07, 8.36, 25.29], [5.07, 7.12, 26.96], [3.38, 5.95, 26.95], [3.38, 4.7, 28.55], [5.06, 8.32, 28.63], [0.01, 7.76, 43.86], [3.39, 6.6, 43.85], [0.0, 5.21, 42.88], [3.39, 9.16, 42.88], [5.08, 7.19, 41.62], [1.7, 7.19, 41.62], [0.01, 9.45, 40.95], [3.39, 4.91, 40.95], [0.01, 6.29, 39.45], [3.38, 8.07, 39.45], [0.0, 3.33, 39.41], [3.39, 1.48, 39.42], [0.01, 0.19, 38.07], [3.38, 4.61, 38.07], [5.08, 2.4, 37.23], [1.69, 2.4, 37.23], [0.0, 4.61, 36.39], [3.39, 0.18, 36.38], [0.01, 1.44, 35.11], [3.39, 3.45, 35.18], [6.76, 7.6, 33.51], [3.38, 6.87, 33.5], [6.76, 4.64, 33.59], [3.38, 0.09, 33.49], [4.92, 7.98, 31.35], [1.84, 7.98, 31.35], [0.0, 0.6, 30.79], [3.38, 5.65, 30.6], [6.76, 5.88, 30.59], [3.38, 0.79, 30.51]], "relaxed_positions_A": [[1.69, 2.12, 7.07], [6.76, 1.12, 6.54], [6.76, 4.78, 8.37], [1.69, 3.61, 8.38], [1.69, 2.38, 10.08], [0.0, 1.19, 10.07], [0.0, 0.0, 11.76], [1.69, 3.59, 11.76], [1.69, 2.39, 13.45], [0.0, 1.2, 13.45], [0.0, 0.0, 15.14], [1.69, 3.59, 15.14], [1.69, 2.39, 16.83], [0.0, 1.2, 16.83], [0.0, 4.78, 18.52], [1.69, 3.59, 18.52], [1.69, 2.39, 20.21], [0.0, 1.2, 20.21], [0.0, 0.0, 21.9], [1.69, 3.59, 21.9], [1.69, 2.39, 23.59], [0.0, 1.2, 23.59], [-0.0, 0.01, 25.29], [1.69, 3.6, 25.27], [1.69, 2.44, 26.97], [0.0, 1.26, 26.95], [6.76, 9.54, 28.53], [1.69, 3.51, 28.75], [1.69, 6.9, 7.07], [6.76, 5.9, 6.54], [6.76, 9.56, 8.37], [1.69, 8.39, 8.38], [1.69, 7.16, 10.08], [0.0, 5.97, 10.07], [0.0, 4.78, 11.76], [1.69, 8.37, 11.76], [1.69, 7.17, 13.45], [0.0, 5.98, 13.45], [0.0, 4.78, 15.14], [1.69, 8.37, 15.14], [1.69, 7.17, 16.83], [0.0, 5.98, 16.83], [0.0, 9.56, 18.52], [1.69, 8.37, 18.52], [1.69, 7.17, 20.21], [0.0, 5.98, 20.21], [0.0, 4.78, 21.9], [1.69, 8.37, 21.9], [1.69, 7.17, 23.59], [0.0, 5.98, 23.59], [-0.0, 4.78, 25.28], [1.69, 8.36, 25.28], [1.69, 7.13, 26.97], [0.0, 5.95, 26.97], [6.76, 4.71, 28.62], [1.69, 8.36, 28.61], [5.07, 2.12, 7.07], [3.38, 1.12, 6.54], [3.38, 4.78, 8.37], [5.07, 3.61, 8.38], [5.07, 2.38, 10.08], [3.38, 1.19, 10.07], [3.38, 0.0, 11.76], [5.07, 3.59, 11.76], [5.07, 2.39, 13.45], [3.38, 1.2, 13.45], [3.38, 0.0, 15.14], [5.07, 3.59, 15.14], [5.07, 2.39, 16.83], [3.38, 1.2, 16.83], [3.38, 4.78, 18.52], [5.07, 3.59, 18.52], [5.07, 2.39, 20.21], [3.38, 1.2, 20.21], [3.38, 0.0, 21.9], [5.07, 3.59, 21.9], [5.07, 2.39, 23.59], [3.38, 1.2, 23.59], [3.38, 0.0, 25.28], [5.07, 3.6, 25.27], [5.07, 2.44, 26.97], [3.38, 1.26, 26.93], [3.38, 9.53, 28.49], [5.07, 3.51, 28.75], [5.07, 6.9, 7.07], [3.38, 5.9, 6.54], [3.38, 9.56, 8.37], [5.07, 8.39, 8.38], [5.07, 7.16, 10.08], [3.38, 5.97, 10.07], [3.38, 4.78, 11.76], [5.07, 8.37, 11.76], [5.07, 7.17, 13.45], [3.38, 5.98, 13.45], [3.38, 4.78, 15.14], [5.07, 8.37, 15.14], [5.07, 7.17, 16.83], [3.38, 5.98, 16.83], [3.38, 9.56, 18.52], [5.07, 8.37, 18.52], [5.07, 7.17, 20.21], [3.38, 5.98, 20.21], [3.38, 4.78, 21.9], [5.07, 8.37, 21.9], [5.07, 7.17, 23.59], [3.38, 5.98, 23.59], [3.38, 4.78, 25.28], [5.07, 8.36, 25.28], [5.07, 7.13, 26.97], [3.38, 5.95, 26.98], [3.38, 4.71, 28.65], [5.08, 8.36, 28.6], [0.02, 8.71, 44.16], [3.4, 7.55, 44.15], [0.02, 6.16, 43.18], [3.4, 10.11, 43.18], [5.09, 8.13, 41.92], [1.71, 8.13, 41.92], [0.02, 10.4, 41.26], [3.4, 5.86, 41.25], [0.02, 7.23, 39.75], [3.4, 9.02, 39.75], [0.01, 4.28, 39.72], [3.4, 2.42, 39.72], [0.02, 1.14, 38.38], [3.39, 5.56, 38.37], [5.09, 3.35, 37.53], [1.71, 3.35, 37.53], [0.01, 5.56, 36.69], [3.4, 1.13, 36.68], [0.02, 2.33, 35.43], [3.4, 4.36, 35.43], [6.76, 8.0, 33.55], [3.38, 8.23, 33.55], [6.78, 5.02, 33.94], [3.4, 1.68, 33.95], [5.06, 7.97, 31.32], [1.7, 7.97, 31.32], [0.0, 0.69, 30.72], [3.38, 5.83, 30.7], [6.76, 5.85, 30.63], [3.38, 0.68, 30.64]], "largest_force_eV_per_A": 0.04}, "notes_on_the_results": {"warnings": ["Alone, the slab of BAs has states deep in its gap, as a face that isn't fully reconstructed does. Its bare levels, the dipole and the work may therefore be far from a real surface's, and so may the line-up where the crystals hardly bond.", "The Fermi level has reached r²SCAN's own valence band, whose carriers hold it back, so the barriers are less sure. The edges are read just behind the relaxed atoms.", "The joined cell has rearranged, moving an atom of Te in NbTe₄ by 1.8 Å, and another search could end elsewhere."]}, "run_times": ["structure search with the learned potential PET-MAD and D3 (142 atoms): 366 s on 16 vCPUs (AMD EPYC).", "r²SCAN+rVV10 potentials and edges of a bulk crystal in our DFT code (2 atoms): 4 s on 16 vCPUs (AMD EPYC).", "HSE06 band edges of a bulk crystal in our DFT code (2 atoms): 8 s on 16 vCPUs (Intel Xeon).", "r²SCAN+rVV10 relaxation of a slab in our DFT code, 3 runs (30 to 142 atoms): 23 to 1,162 s each on 16 vCPUs (AMD EPYC, Intel Xeon).", "r²SCAN+rVV10 single point of a slab in our DFT code, 3 runs (30 to 142 atoms): 49 to 997 s each on 16 vCPUs (Intel Xeon)."]}